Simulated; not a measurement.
{"material": "C2/m MgV₂O₆(201) on Fm-3m HfO₂(111)", "family": "junctions of semiconductors and insulators", "design": {"substrate": "HfO2 Fm-3m", "film": "MgV2O6", "fit": 1}, "method": "One abrupt interface between two stoichiometric slabs in vacuum, at 0 K, with the film strained to the substrate. Indices are on the axes of each space group's standard setting. Each crystal was relaxed beforehand in r²SCAN+rVV10 in VASP. The learned potential PET-MAD ranked its faces and endings, and with D3 chose the arrangement, and but for magnetic metals and some other magnets set the film's thinning and inner displacements and each slab's far face, which DFT holds as they are. r²SCAN+rVV10 in our DFT code (PAW, 480 eV, dipole correction) relaxed up to 6 Å on each side of the interface, and the same atoms of each slab alone, for up to three pairs of endings. The values are those of the pair with the highest work of separation less the cost of its two cuts, which is the potential's less what the bare slabs gain in DFT. Band edges are those of the unstrained bulk crystals in HSE06, plus any spin–orbit shift from r²SCAN in VASP, lined up by the atoms' potentials in each slab's middle, and followed to the interface along any field there.", "check_against_measurements": {"summary": "The valence offsets were compared with published measurements on 103 pairs, whatever face was measured, and the conduction offsets on 40, many of them derived from measured gaps. They were 0.91 and 0.93 eV off (root mean square). Half of the valence offsets were within 0.38 eV, but 19 missed by over 1 eV, and the worst by 3.9 eV. Sorted afterwards, those with a face that is said to be made neutral by a partly filled plane, or with a warning of a field, did no better than predicting no change, and those with a gap of over 6 eV were about 1.2 eV off. The work and the dipole are unchecked. About a fifth of the library was added after this comparison: most of its magnets, ordered alloys and semimetals, every crystal of over 24 atoms, and those with Pr, Nd or a noble gas.", "properties": {"valence offset": {"bar": "missed, with a mean error in a change of 0.92 eV, against a bar of 0.35 and 1.76 for predicting no change", "least_change_taken_as_resolved": "0.95 eV"}, "conduction offset": {"bar": "missed, with a mean error in a change of 0.70 eV, against a bar of 0.35 and 1.42 for predicting no change", "least_change_taken_as_resolved": "0.95 eV"}}}, "known_limit": "Our DFT code often warns that a k-mesh, which is shifted off Γ, lacks the crystal's symmetry. For 107 bulk crystals with that warning, the HSE06 gaps were within 0.1 eV of VASP's. Its effect on the slabs is untested.", "warnings": ["Nothing tests how far the two crystals would react in time, or whether this interface could be grown. Other faces, endings or oxygen contents can give very different values."], "caution": "Some of these results are doubtful; see the notes after them.", "substrate": {"formula": "HfO2", "space_group": "Fm-3m", "lattice_lengths_A": [5.038, 5.038, 5.038], "face": "(111)", "cells_in_the_ending": 1, "outer_planes_before_relaxing": "O, Hf at 0.7 Å, O at 1.5 Å, O at 2.9 Å", "on_the_relaxed_bare_face": "each element's outermost atom lies at a depth of 0.0 Å for O and 0.8 Å for Hf", "hse06_gap_eV": 5.43, "r2scan_rvv10_gap_without_spin_orbit_coupling_eV": 4.29, "spin_orbit_coupling_included": true, "bare_ionisation_energy_eV": 7.87, "bare_electron_affinity_eV": 2.44}, "film": {"formula": "MgV2O6", "space_group": "C2/m", "lattice_lengths_A": [9.242, 3.469, 6.634], "face": "(201)", "cells_in_the_ending": 1, "outer_planes_before_relaxing": "O, O at 1.0 Å, MgV₂O at 1.7 Å, O at 1.9 Å", "on_the_relaxed_bare_face": "each element's outermost atom lies at a depth of 0.0 Å for O, 1.5 Å for V and 2.2 Å for Mg", "note": "The lattice lengths are the unstrained crystal's, and the bare levels the strained film's.", "hse06_gap_eV": 3.98, "r2scan_rvv10_gap_without_spin_orbit_coupling_eV": 2.85, "spin_orbit_coupling_included": false, "bare_ionisation_energy_eV": 9.64, "bare_electron_affinity_eV": 5.66}, "fit": "1 cell of MgV₂O₆(201) on 3 of HfO₂(111), with [010] along [10-1], in 33.0 Å² and 126 atoms; the film is strained by +2.7% and −2.4% in the plane and +0.0% along its normal", "values": {"valence_offset_eV": -1.0, "conduction_offset_eV": -2.45, "work_of_separation_J_per_m2": 1.04, "shortest_distance_across_A": 1.97, "interface_dipole_eV": 0.77, "alignment": "staggered (type II), with the lower conduction edge in MgV₂O₆ and the higher valence edge in HfO₂"}, "standard_errors": {}, "definitions": {"valence_offset_eV": "The film's valence edge less the substrate's.", "conduction_offset_eV": "The film's conduction edge less the substrate's.", "work_of_separation_J_per_m2": "The energy to part the interface into two relaxed slabs, with the film still strained.", "shortest_distance_across_A": "The shortest distance between an atom of the substrate and one of the film.", "interface_dipole_eV": "How far joining raises the film's levels against the substrate's, from where a common vacuum level puts them."}, "search": ["the learned potential PET-MAD, with D3's dispersion, relaxed 32 placings, and has a work of separation of 1.01 J/m² for this one", "HfO₂ ends, before relaxing and in one cell of its face, in O, Hf at 0.7 Å, O at 1.5 Å, O at 2.9 Å", "MgV₂O₆ ends, before relaxing and in one cell of its face, in O, O at 1.0 Å, MgV₂O at 1.7 Å, O at 1.9 Å"], "other_endings": [], "bonding": "shortest distance across 1.97 Å (Mg–O, the film's atom first); contacts within 1.17 times their covalent radii and 0.7 Å of both atoms' shortest: Mg–O 3.0 per nm² at 1.97 Å, O–Hf 6.1 per nm² at 2.06–2.61 Å", "structure": {"cell_A": [[3.562, 0.0, 0.0], [-1.781, 9.255, 0.0], [0.0, 0.0, 56.0]], "symbols": "O Hf O O Hf O O Hf O O Hf O O Hf O O Hf O O Hf O O Hf O O Hf O O Hf O O Hf O O Hf O O Hf O O Hf O O Hf O O Hf O O Hf O O Hf O O Hf O O Hf O O Hf O O O O V Mg V O O O O O O V Mg V O O O O O O V Mg V O O O O O O V Mg V O O O O O O V Mg V O O O O O O V Mg V O O O O O O V Mg V O O O", "substrate_atoms": 63, "positions_from_the_learned_potential_A": [[0.0, 2.06, 7.42], [1.78, 9.25, 8.22], [1.78, 1.03, 8.95], [1.78, 9.25, 10.35], [1.78, 1.03, 11.1], [-0.0, 2.06, 11.82], [1.78, 1.03, 13.29], [0.0, 2.06, 14.02], [-0.0, 0.0, 14.75], [0.0, 2.06, 16.2], [-0.0, 0.0, 16.93], [1.78, 1.03, 17.65], [-0.0, 0.0, 19.11], [1.78, 1.03, 19.84], [0.0, 2.06, 20.56], [1.78, 1.04, 21.98], [-0.0, 2.02, 22.76], [-0.0, 0.05, 23.48], [-0.0, 1.95, 25.28], [1.78, 9.13, 25.79], [1.78, 0.0, 27.04], [1.78, 5.14, 7.42], [1.78, 3.08, 8.22], [0.0, 4.11, 8.95], [1.78, 3.08, 10.35], [-0.01, 4.11, 11.1], [1.78, 5.14, 11.82], [-0.0, 4.11, 13.29], [1.78, 5.14, 14.02], [1.78, 3.09, 14.75], [1.78, 5.14, 16.2], [1.78, 3.09, 16.93], [-0.0, 4.11, 17.65], [1.78, 3.09, 19.11], [0.0, 4.11, 19.84], [1.78, 5.14, 20.56], [0.0, 4.11, 22.06], [1.78, 5.19, 22.75], [1.78, 2.96, 23.57], [1.78, 5.12, 24.83], [1.78, 3.28, 25.67], [0.0, 4.3, 26.43], [0.0, 8.23, 7.42], [-0.0, 6.16, 8.22], [1.78, 7.2, 8.95], [0.0, 6.17, 10.35], [1.78, 7.2, 11.1], [-0.0, 8.23, 11.82], [1.78, 7.2, 13.29], [0.0, 8.23, 14.02], [-0.0, 6.17, 14.75], [0.0, 8.23, 16.2], [-0.0, 6.17, 16.93], [1.78, 7.2, 17.65], [-0.0, 6.17, 19.11], [1.78, 7.2, 19.84], [0.0, 8.23, 20.56], [1.78, 7.2, 22.02], [-0.0, 8.26, 22.77], [0.0, 6.21, 23.5], [-0.0, 8.3, 24.84], [-0.0, 6.24, 25.68], [1.78, 7.1, 26.31], [0.0, 3.46, 48.58], [0.0, 8.17, 47.37], [0.0, 0.89, 46.99], [0.0, 3.03, 47.07], [0.0, 6.47, 46.35], [1.78, 0.42, 46.66], [1.78, 2.43, 46.84], [-0.0, 4.52, 46.17], [1.78, 6.8, 45.48], [1.78, 0.11, 45.01], [0.0, 2.41, 44.47], [1.78, 4.42, 43.94], [1.78, 6.46, 43.82], [0.0, 0.55, 43.82], [0.0, 3.89, 43.77], [0.0, 6.02, 43.71], [1.78, 7.95, 43.08], [1.78, 1.02, 42.59], [0.0, 3.59, 42.11], [1.78, 5.89, 41.57], [0.0, 7.88, 41.0], [1.78, 0.69, 40.95], [1.78, 4.03, 40.87], [1.78, 7.38, 40.79], [0.0, 0.19, 40.74], [1.78, 2.18, 40.17], [0.0, 4.48, 39.63], [1.78, 7.05, 39.15], [1.78, 0.09, 38.61], [0.0, 2.09, 38.04], [0.0, 4.15, 37.99], [0.0, 7.5, 37.91], [1.78, 1.59, 37.83], [1.78, 3.65, 37.78], [0.0, 5.64, 37.21], [1.78, 7.94, 36.67], [1.78, 1.26, 36.19], [0.0, 3.56, 35.64], [1.78, 5.55, 35.08], [1.78, 7.61, 35.03], [0.0, 1.7, 34.95], [0.0, 5.05, 34.87], [0.0, 7.11, 34.82], [1.78, 9.1, 34.25], [1.78, 2.15, 33.7], [0.0, 4.72, 33.23], [1.78, 7.06, 32.53], [-0.0, 8.98, 32.02], [1.78, 1.77, 32.09], [1.78, 5.15, 32.01], [1.78, 8.51, 31.73], [0.0, 1.29, 31.88], [1.78, 3.28, 31.33], [0.0, 5.68, 30.78], [1.78, 8.25, 30.06], [1.78, 1.17, 29.78], [-0.0, 3.23, 29.34], [0.0, 5.25, 29.18], [-0.0, 8.57, 28.89], [1.78, 2.72, 29.15], [1.78, 4.79, 28.94], [-0.0, 6.64, 28.25], [1.78, 2.45, 27.54]], "relaxed_positions_A": [[0.0, 2.06, 7.42], [1.78, 9.25, 8.22], [1.78, 1.03, 8.95], [1.78, 9.25, 10.35], [1.78, 1.03, 11.1], [-0.0, 2.06, 11.82], [1.78, 1.03, 13.29], [0.0, 2.06, 14.02], [0.0, 0.0, 14.75], [0.0, 2.06, 16.2], [0.0, 0.0, 16.93], [1.78, 1.03, 17.65], [0.0, 0.0, 19.11], [1.78, 1.03, 19.84], [0.0, 2.06, 20.56], [1.78, 1.03, 21.99], [-0.0, 2.02, 22.75], [-0.0, 0.06, 23.5], [-0.0, 1.96, 25.3], [1.78, 9.14, 25.79], [1.78, 0.01, 27.04], [1.78, 5.14, 7.42], [1.78, 3.08, 8.22], [0.0, 4.11, 8.95], [1.78, 3.08, 10.35], [-0.01, 4.11, 11.1], [1.78, 5.14, 11.82], [0.0, 4.11, 13.29], [1.78, 5.14, 14.02], [1.78, 3.09, 14.75], [1.78, 5.14, 16.2], [1.78, 3.09, 16.93], [0.0, 4.11, 17.65], [1.78, 3.09, 19.11], [0.0, 4.11, 19.84], [1.78, 5.14, 20.56], [0.0, 4.11, 22.07], [1.78, 5.19, 22.75], [1.78, 2.96, 23.58], [1.78, 5.12, 24.83], [1.78, 3.28, 25.68], [0.0, 4.31, 26.46], [0.0, 8.23, 7.42], [-0.0, 6.16, 8.22], [1.78, 7.2, 8.95], [0.0, 6.17, 10.35], [1.78, 7.2, 11.1], [-0.0, 8.23, 11.82], [1.78, 7.2, 13.29], [0.0, 8.23, 14.02], [0.0, 6.17, 14.75], [0.0, 8.23, 16.2], [0.0, 6.17, 16.93], [1.78, 7.2, 17.65], [0.0, 6.17, 19.11], [1.78, 7.2, 19.84], [0.0, 8.23, 20.56], [1.78, 7.2, 22.03], [-0.0, 8.26, 22.77], [0.0, 6.2, 23.5], [-0.0, 8.3, 24.84], [-0.0, 6.24, 25.68], [1.78, 7.1, 26.31], [0.0, 3.46, 48.58], [0.0, 8.17, 47.38], [0.0, 0.89, 46.99], [0.0, 3.03, 47.07], [-0.0, 6.47, 46.36], [1.78, 0.42, 46.66], [1.78, 2.43, 46.84], [-0.0, 4.52, 46.17], [1.78, 6.8, 45.49], [1.78, 0.11, 45.01], [-0.0, 2.41, 44.48], [1.78, 4.42, 43.94], [1.78, 6.46, 43.82], [0.0, 0.55, 43.83], [0.0, 3.88, 43.77], [0.0, 6.02, 43.71], [1.78, 7.95, 43.08], [1.78, 1.01, 42.59], [0.0, 3.59, 42.12], [1.78, 5.89, 41.57], [0.0, 7.88, 41.0], [1.78, 0.69, 40.95], [1.78, 4.03, 40.87], [1.78, 7.38, 40.79], [0.0, 0.19, 40.74], [1.78, 2.18, 40.18], [0.0, 4.48, 39.63], [1.78, 7.05, 39.15], [1.78, 0.09, 38.61], [0.0, 2.08, 38.04], [0.0, 4.15, 37.99], [0.0, 7.5, 37.91], [1.78, 1.59, 37.83], [1.78, 3.65, 37.78], [0.0, 5.64, 37.21], [1.78, 7.94, 36.67], [1.78, 1.26, 36.19], [0.0, 3.56, 35.65], [1.78, 5.55, 35.08], [1.78, 7.61, 35.03], [0.0, 1.7, 34.95], [0.0, 5.05, 34.87], [0.0, 7.11, 34.82], [1.78, 9.1, 34.25], [1.78, 2.15, 33.71], [0.0, 4.72, 33.24], [1.78, 7.05, 32.57], [-0.0, 8.98, 32.04], [1.78, 1.78, 32.09], [1.78, 5.17, 31.97], [1.78, 8.51, 31.76], [0.0, 1.29, 31.89], [1.78, 3.28, 31.33], [0.0, 5.68, 30.78], [1.78, 8.23, 30.1], [1.78, 1.17, 29.81], [-0.0, 3.24, 29.35], [-0.0, 5.25, 29.17], [-0.0, 8.59, 28.9], [1.78, 2.72, 29.16], [1.78, 4.79, 28.95], [-0.0, 6.65, 28.26], [1.78, 2.44, 27.55]], "largest_force_eV_per_A": 0.053}, "notes_on_the_results": {"warnings": ["The joined cell has rearranged, moving an atom of O in HfO₂ by 1.2 Å, and another search could end elsewhere."]}, "run_times": ["structure search with the learned potential PET-MAD and D3 (126 atoms): 221 s on 16 vCPUs (Intel Xeon).", "r²SCAN+rVV10 potentials and edges of a bulk crystal in our DFT code, 2 runs (3 to 9 atoms): 6 to 7 s each on 16 vCPUs (AMD EPYC, Intel Xeon).", "HSE06 band edges of a bulk crystal in our DFT code, 2 runs (3 to 9 atoms): 8 to 11 s each on 16 vCPUs (Intel Xeon).", "r²SCAN+rVV10 relaxation of a slab in our DFT code, 3 runs (63 to 126 atoms): 66 to 522 s each on 16 vCPUs (AMD EPYC).", "r²SCAN+rVV10 single point of a slab in our DFT code, 3 runs (63 to 126 atoms): 35 to 114 s each on 16 vCPUs (AMD EPYC)."]}